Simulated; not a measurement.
{"series": "Core-level shifts of the host's atoms around a guest on a site of B next to S on a site of N in cubic BN", "what_changes": "the guest and the charge, and with them at times the shape or the kind of site", "about": "These values are gathered from the members' own records, and the series may have further members that aren't given here. A pair of members is compared in the methods that have both. The methods disagree on it if two put it in opposite orders, each by more than any stated margin, and it's otherwise too close to tell if one is within that margin. Signs are counted likewise. A percentage is null where the mean size is within the margin. Agreement between methods doesn't show that they're right.", "quantities": [{"quantity": "the B 1s shift of the defect's own B, or else of the one whose bonds it changes most, or if our count of bonds finds none, of the one within 5.5 Å that has the largest initial-state shift, against its own site in the perfect crystal (or, if it's on none, the mean of the sites), in eV", "methods_and_checks": ["Each is a ΔSCF shift in VASP, with a whole core hole, on r²SCAN's structure in a cell of 216 sites, and is positive for a higher binding energy. A small v is a vacancy. This method missed its lab check: r²SCAN's shifts of hosts' atoms were a mean 56% off those measured for the same bonds at surfaces, at interfaces and in films, mostly too large at charged defects and too small at neutral ones, and its shifts of guests were 89% off. That of Si–H in silicon had the wrong sign, and no metal's line was checked. In our test on one pair of gas molecules, the frozen core of this PAW file for B made the B 1s shift 7% larger than all-electron ΔSCF's in PySCF."], "members": [{"member": "Be_B–S_N(0)", "note": "The B is on or near a site of its own, 1.8 Å from the nearest part of the defect, and has 3 N at 1.54 Å and 1 S at 1.77 Å. Another B's initial-state shift in r²SCAN is the other way, +0.25 eV against this one's -0.02.", "r²SCAN": -0.21, "HSE06": -0.21, "PBEsol": -0.2}, {"member": "Mg_B–S_N(0)", "note": "The B is on or near a site of its own, 1.8 Å from the nearest part of the defect, and has 3 N at 1.54 to 1.55 Å and 1 S at 1.78 Å. Another B's initial-state shift in r²SCAN is the other way, +0.21 eV against this one's -0.07.", "r²SCAN": -0.28, "HSE06": -0.27, "PBEsol": -0.27}], "agreement": {"margin": 0.1, "all methods": {"on_each_member's_sign": {"agree": 2, "disagree": 0}, "on_each_pair's_order": {"agree": 0, "disagree": 0, "too_close_to_tell": 1}}, "HSE06 against r²SCAN": {"on_each_member's_sign": {"agree": 2, "disagree": 0}, "on_each_pair's_order": {"agree": 0, "disagree": 0, "too_close_to_tell": 1}, "mean_difference": 0.005, "mean_absolute_difference_as_percent_of_the_mean_size": 2.0, "mean_absolute_difference_in_changes_between_members_as_percent_of_their_mean_size": null}, "PBEsol against r²SCAN": {"on_each_member's_sign": {"agree": 2, "disagree": 0}, "on_each_pair's_order": {"agree": 0, "disagree": 0, "too_close_to_tell": 1}, "mean_difference": 0.01, "mean_absolute_difference_as_percent_of_the_mean_size": 4.1, "mean_absolute_difference_in_changes_between_members_as_percent_of_their_mean_size": null}}}]}